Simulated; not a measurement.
{"property": "the segregation of a surface solute to a step, and its effect on the step's energy", "crystal": "fcc Al", "terrace": "(111)", "step": "the B step (close-packed, with a triangular microfacet)", "guest": "Cu", "series": ["Solutes at the B step (close-packed, with a triangular microfacet) on Al(111), by the guest", "Cu as a solute at steps, by the surface and its step"], "method": "Plane-wave PAW DFT in VASP 6.6.1, in r²SCAN+rVV10, PBEsol and RPBE, with the datasets Al and Cu (made for PBE), a cutoff of 400 eV and 0.3 eV of first-order Methfessel–Paxton smearing, from which the energies are extrapolated to none. In rVV10, b is 11.95. PBEsol relaxed the atoms, keeping their symmetry, until no force passed 0.020 eV/Å, with rough real-space projectors and 8 k-points in the whole zone. Each method's energy is a single point on that structure, stretched to the method's own bulk lattice, on 48 k-points in PBEsol and as dense a mesh in the others. The runs have no spin. There is no spin–orbit, zero-point or thermal term. No reconstruction was tried, though some real faces and edges have one. The slab is a (332) vicinal face of 81 atoms, about 5 layers thick with its lowest 39 atoms held, whose terraces are 13.1 Å wide. It has one guest in each 8.5 Å along the steps. The k-mesh is about 1.7 times as dense each way as our usual one. All sites share that cell and k-mesh, and the single points have a dipole correction. RPBE's lattice gives it another mesh, of 42 points, so part of its difference from PBEsol may come from that.", "definitions": "The guest took the place of one Al atom in the top layer: in the terrace's middle, in the step's edge, or in its foot, which is the lower terrace's first bare row. It was also added against the step, where the next row would begin, and in each sort of hollow in the terrace's middle. Those slabs have one more Al atom, which is counted at the bulk metal's energy, as if it came from a kink. Deeper sites, kinks and pairs of guests weren't tried, and any of them may lie lower. The binding is the lowest energy in the terrace's middle less the lowest at the step, so a positive one means that the guest gathers at steps. The ratio of occupancies is the Boltzmann factor of that alone, for dilute guests in equilibrium. The change in the step's energy is for moving one guest from the terraces to each 8.5 Å of step. Distances are PBEsol's, with the edge and the terrace's plane taken at the unrelaxed sites, and neighbours' coordinates are along the step, across it towards the lower terrace, and up from the terrace. A change in the work function is from the clean slab's, is converged only to about 0.04 eV, and is left out where a run's density hadn't settled enough for that.", "known_errors": "This method missed our check against 30 observations of whether a guest gathers at steps, which asked it to beat always guessing steps. The sign of r²SCAN+rVV10's binding was right in 27 of the 29 that it was run on, and PBEsol's and RPBE's in 28 of 30, exactly as many as by that guess. Every wrong sign was that of a binding within about 0.06 eV of zero, and r²SCAN+rVV10's for Fe in Pt compared unlike magnetic states. The test is weak: only two of the observed guests stay on terraces, several were seen as rows and not as single atoms, and it doesn't test the binding's size. Those counts are for our usual k-mesh. On a denser one, r²SCAN+rVV10's binding of S on Cu(100) goes from just under zero to 0.02 eV, which makes that sign wrong too. The cell's size is the largest numerical error that we found. In PBEsol tests of guests on Cu, Mo and Ru, terraces about 1.5 times as wide moved the binding by 0.01 to 0.12 eV, which is 5 to 40% of those over 0.1 eV. From five to seven layers, that of Cu in Mo ranged from 0.30 to 0.35 eV. From five to eight, that of In in Cu fell from 0.13 to 0.09 eV, though on a denser k-mesh only from 0.11 to 0.10. Denser meshes moved four guests' bindings by at most 0.02 eV (17%), but that of S on a thinner slab of Cu(100) from 0.03 to 0.06 eV. For 40 guests on Cu and Ag that we chose for their sensitivity to the mesh, one 1.4 times as dense each way as our usual one moved the bindings by a median of 0.03 eV and by at most 0.05 eV, and those over 0.1 eV by 4 to 30%. On Al, a mesh 1.7 times as dense each way as our usual one moved them by up to 0.05 eV, which took that of Ag from 0.25 to 0.20 eV (20%). Relaxing in each method moved those of In and O on Cu, which have no spin, by under 0.01 eV (5%). In r²SCAN+rVV10 it lowered that of Mo in Cu, whose moment differs between methods, by 0.03 eV (19%). Randomly moved starts found no lower site in four cases.", "binding_to_the_step_eV": {"r²SCAN+rVV10": 0.12, "PBEsol": 0.14, "RPBE": 0.17}, "agreement": "The methods agree on its sign, and their range is 34% of their mean.", "energies_relative_to_that_in_the_terrace_eV": {"in the edge": {"r²SCAN+rVV10": -0.12, "PBEsol": -0.14, "RPBE": -0.17}, "in the foot": {"r²SCAN+rVV10": 0.11, "PBEsol": 0.1, "RPBE": 0.12}, "added against the step": {"r²SCAN+rVV10": 0.16, "PBEsol": 0.1, "RPBE": 0.05}, "added on the terrace": {"r²SCAN+rVV10": 1.18, "PBEsol": 1.05, "RPBE": 0.83}}, "lowest_at_the_step": {"r²SCAN+rVV10": "in the edge", "PBEsol": "in the edge", "RPBE": "in the edge"}, "check_of_the_k_mesh": "On the relaxations' mesh, which is about 2.6 times as coarse each way, PBEsol's binding changes by -11 meV (8%), and its energies relative to the terrace by up to 29 meV.", "log10_of_the_ratio_of_the_best_step_site's_occupancy_to_the_best_terrace_site's": {"25 °C": {"r²SCAN+rVV10": 2.0, "PBEsol": 2.4, "RPBE": 2.8}, "200 °C": {"r²SCAN+rVV10": 1.3, "PBEsol": 1.5, "RPBE": 1.8}, "400 °C": {"r²SCAN+rVV10": 0.9, "PBEsol": 1.1, "RPBE": 1.2}}, "change_in_the_step's_energy_at_this_coverage_meV_per_ang": {"r²SCAN+rVV10": -14, "PBEsol": -17, "RPBE": -19}, "clean_step_energy_from_thicker_slabs_meV_per_ang": {"r²SCAN+rVV10": 96, "PBEsol": 90, "RPBE": 73}, "sites": [{"site": 1, "place": "in the terrace", "nearest_atoms": "3 Al beneath the surface at 2.61 to 2.62 Å and 6 Al of the terrace at 2.73 to 2.81 Å", "above_the_terrace's_plane_ang": -0.3, "energy_relative_to_that_in_the_terrace_eV": {"r²SCAN+rVV10": 0.0, "PBEsol": 0.0, "RPBE": 0.0}, "neighbours_from_the_guest_ang": ["Al 0.00 -1.63 -2.04", "Al 1.41 0.81 -2.05", "Al -1.41 0.81 -2.05", "Al 1.38 2.34 0.30", "Al -1.38 2.34 0.30", "Al 1.39 -2.35 0.33", "Al -1.39 -2.35 0.33", "Al 2.79 -0.02 0.31", "Al -2.79 -0.02 0.31"]}, {"site": 2, "place": "in the edge", "nearest_atoms": "1 Al beneath the surface at 2.43 Å, 2 Al of the terrace at 2.58 Å, 2 Al of the foot at 2.61 Å and 2 Al of the edge at 2.82 Å", "beyond_the_edge_ang": -0.43, "above_the_edge_ang": -0.4, "energy_relative_to_that_in_the_terrace_eV": {"r²SCAN+rVV10": -0.12, "PBEsol": -0.14, "RPBE": -0.17}, "change_in_the_work_function_eV": {"PBEsol": 0.03}, "neighbours_from_the_guest_ang": ["Al 0.00 -1.30 -2.06", "Al -1.40 -2.13 0.36", "Al 1.40 -2.13 0.36", "Al -1.39 1.30 -1.79", "Al 1.39 1.30 -1.79", "Al 2.80 0.20 0.30", "Al -2.80 0.20 0.30"]}, {"site": 3, "place": "in the foot", "nearest_atoms": "2 Al of the terrace at 2.74 Å, 5 Al beneath the surface at 2.75 to 2.89 Å, 2 Al of the foot at 2.80 Å and 2 Al of the edge at 2.81 Å", "beyond_the_edge_ang": 0.87, "above_the_edge_ang": -2.39, "energy_relative_to_that_in_the_terrace_eV": {"r²SCAN+rVV10": 0.11, "PBEsol": 0.1, "RPBE": 0.12}, "change_in_the_work_function_eV": {"PBEsol": -0.01}, "neighbours_from_the_guest_ang": ["Al 1.39 2.36 0.10", "Al -1.39 2.36 0.10", "Al 1.40 0.76 -2.24", "Al -1.40 0.76 -2.24", "Al 0.00 -1.66 -2.25", "Al 2.80 -0.02 0.09", "Al -2.80 -0.02 0.09", "Al 1.37 -0.99 2.24", "Al -1.37 -0.99 2.24", "Al 1.41 -2.52 -0.01", "Al -1.41 -2.52 -0.01"]}, {"site": 4, "place": "added against the step", "nearest_atoms": "1 Al of the foot at 2.37 Å, 2 Al of the edge at 2.50 Å and 2 Al of the terrace at 2.53 Å", "beyond_the_edge_ang": 1.99, "above_the_edge_ang": -0.46, "energy_relative_to_that_in_the_terrace_eV": {"r²SCAN+rVV10": 0.16, "PBEsol": 0.1, "RPBE": 0.05}, "neighbours_from_the_guest_ang": ["Al 0.00 -1.26 -2.01", "Al -1.44 -2.00 0.43", "Al 1.44 -2.00 0.43", "Al -1.43 1.31 -1.63", "Al 1.43 1.31 -1.63"]}, {"site": 5, "place": "added on the terrace, in an hcp hollow", "nearest_atoms": "3 Al of the terrace at 2.37 to 2.38 Å", "above_the_terrace's_plane_ang": 1.61, "energy_relative_to_that_in_the_terrace_eV": {"r²SCAN+rVV10": 1.18, "PBEsol": 1.05, "RPBE": 0.83}, "change_in_the_work_function_eV": {"PBEsol": -0.06}, "neighbours_from_the_guest_ang": ["Al -1.53 -0.83 -1.61", "Al 1.53 -0.83 -1.61", "Al 0.00 1.76 -1.60"]}, {"site": 6, "place": "added on the terrace, in an fcc hollow", "nearest_atoms": "3 Al of the terrace at 2.38 to 2.39 Å", "above_the_terrace's_plane_ang": 1.65, "energy_above_this_place's_lowest_in_the_relaxations_eV": {"PBEsol": 0.0}}], "clean_slab_in_PBEsol": {"work_function_eV": 4.13, "atom_of_the_terrace": {"neighbours_within_3.4_ang": 9}, "atom_of_the_foot": {"neighbours_within_3.4_ang": 11}, "atom_of_the_edge": {"neighbours_within_3.4_ang": 7}}, "bulk_lattices_ang": {"r²SCAN+rVV10": {"a": 3.982}, "PBEsol": {"a": 4.017}, "RPBE": {"a": 4.06}}, "run_times": ["r²SCAN+rVV10 fit of a bulk lattice, in VASP (1 atoms): 104 s on 16 vCPUs (AMD EPYC).", "PBEsol fit of a bulk lattice, in VASP (1 atoms): 15 s on 16 vCPUs (AMD EPYC).", "RPBE fit of a bulk lattice, in VASP (1 atoms): 18 s on 16 vCPUs (AMD EPYC).", "PBEsol relaxation of a slab, in VASP (27 atoms): 126 s on 16 vCPUs (AMD EPYC).", "PBEsol relaxation of a slab, in VASP, 6 runs (81 to 82 atoms): 561 to 1,292 s each on 32 vCPUs (AMD EPYC).", "PBEsol single point of a slab, in VASP, 7 runs (81 to 82 atoms): 348 to 940 s each on 32 vCPUs (AMD EPYC, Intel Xeon).", "r²SCAN+rVV10 single point of a slab, in VASP, 5 runs (81 to 82 atoms): 825 to 2,551 s each on 32 vCPUs (AMD EPYC, Intel Xeon).", "RPBE single point of a slab, in VASP, 5 runs (81 to 82 atoms): 516 to 1,231 s each on 32 vCPUs (AMD EPYC, Intel Xeon)."]}